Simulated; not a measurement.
{"material": "P4₁2₁2 SiO₂(001) on R3m InSe(0001)", "family": "junctions of semiconductors and insulators", "design": {"substrate": "InSe R3m", "film": "SiO2 P4_12_12", "fit": 1}, "method": "One abrupt interface between two stoichiometric slabs in vacuum, at 0 K, with the film strained to the substrate. Indices are on the axes of each space group's standard setting. Each crystal was relaxed beforehand in r²SCAN+rVV10 in VASP. The learned potential PET-MAD ranked its faces and endings, and with D3 chose the arrangement, and but for magnetic metals and some other magnets set the film's thinning and inner displacements and each slab's far face, which DFT holds as they are. r²SCAN+rVV10 in our DFT code (PAW, 480 eV, dipole correction) relaxed up to 6 Å on each side of the interface, and the same atoms of each slab alone, for up to three pairs of endings. The values are those of the pair with the highest work of separation less the cost of its two cuts, which is the potential's less what the bare slabs gain in DFT. Band edges are those of the unstrained bulk crystals in HSE06, plus any spin–orbit shift from r²SCAN in VASP, lined up by the atoms' potentials in each slab's middle, and followed to the interface along any field there.", "check_against_measurements": {"summary": "The valence offsets were compared with published measurements on 103 pairs, whatever face was measured, and the conduction offsets on 40, many of them derived from measured gaps. They were 0.91 and 0.93 eV off (root mean square). Half of the valence offsets were within 0.38 eV, but 19 missed by over 1 eV, and the worst by 3.9 eV. Sorted afterwards, those with a face that is said to be made neutral by a partly filled plane, or with a warning of a field, did no better than predicting no change, and those with a gap of over 6 eV were about 1.2 eV off. The work and the dipole are unchecked. About a fifth of the library was added after this comparison: most of its magnets, ordered alloys and semimetals, every crystal of over 24 atoms, and those with Pr, Nd or a noble gas.", "properties": {"valence offset": {"bar": "missed, with a mean error in a change of 0.92 eV, against a bar of 0.35 and 1.76 for predicting no change", "least_change_taken_as_resolved": "0.95 eV"}, "conduction offset": {"bar": "missed, with a mean error in a change of 0.70 eV, against a bar of 0.35 and 1.42 for predicting no change", "least_change_taken_as_resolved": "0.95 eV"}}}, "known_limit": "Our DFT code often warns that a k-mesh, which is shifted off Γ, lacks the crystal's symmetry. For 107 bulk crystals with that warning, the HSE06 gaps were within 0.1 eV of VASP's. Its effect on the slabs is untested.", "warnings": ["Nothing tests how far the two crystals would react in time, or whether this interface could be grown. Other faces, endings or oxygen contents can give very different values."], "caution": "Some of these results are doubtful; see the notes after them.", "substrate": {"formula": "InSe", "space_group": "R3m", "lattice_lengths_A": [4.022, 4.022, 25.297], "face": "(0001)", "cells_in_the_ending": 1, "outer_planes_before_relaxing": "Se, In at 1.3 Å", "on_the_relaxed_bare_face": "each element's outermost atom lies at a depth of 0.0 Å for Se and 1.3 Å for In", "hse06_gap_eV": 1.12, "r2scan_rvv10_gap_without_spin_orbit_coupling_eV": 0.8, "spin_orbit_coupling_included": true, "bare_ionisation_energy_eV": 5.68, "bare_electron_affinity_eV": 4.55}, "film": {"formula": "SiO2", "space_group": "P4_12_12", "lattice_lengths_A": [4.954, 4.954, 6.855], "face": "(001)", "cells_in_the_ending": 1, "outer_planes_before_relaxing": "O, Si at 0.4 Å, O at 0.9 Å, O at 1.7 Å", "on_the_relaxed_bare_face": "each element's outermost atom lies at a depth of 0.0 Å for O and 1.3 Å for Si", "note": "The lattice lengths are the unstrained crystal's, and the bare levels the strained film's.", "hse06_gap_eV": 7.56, "r2scan_rvv10_gap_without_spin_orbit_coupling_eV": 6.27, "spin_orbit_coupling_included": false, "bare_ionisation_energy_eV": 11.3, "bare_electron_affinity_eV": 3.74}, "fit": "3 cells of SiO₂(001) on 5 of InSe(0001), with [110] along [10-10], in 70.0 Å² and 159 atoms; the film is strained by −0.6% and −4.3% in the plane and +0.4% along its normal", "values": {"valence_offset_eV": -3.22, "conduction_offset_eV": 3.22, "work_of_separation_J_per_m2": 0.64, "shortest_distance_across_A": 2.09, "interface_dipole_eV": 2.4, "alignment": "straddling (type I), with the lower conduction edge in InSe and the higher valence edge in InSe"}, "standard_errors": {}, "definitions": {"valence_offset_eV": "The film's valence edge less the substrate's.", "conduction_offset_eV": "The film's conduction edge less the substrate's.", "work_of_separation_J_per_m2": "The energy to part the interface into two relaxed slabs, with the film still strained.", "shortest_distance_across_A": "The shortest distance between an atom of the substrate and one of the film.", "interface_dipole_eV": "How far joining raises the film's levels against the substrate's, from where a common vacuum level puts them."}, "search": ["the learned potential PET-MAD, with D3's dispersion, relaxed 32 placings of 2 pairs of endings, and has a work of separation of 0.62 J/m² for this one", "InSe ends, before relaxing and in one cell of its face, in Se, In at 1.3 Å", "SiO₂ ends, before relaxing and in one cell of its face, in O, Si at 0.4 Å, O at 0.9 Å, O at 1.7 Å", "SiO₂ is chiral, and the search may have laid it in either hand"], "other_endings": ["in the same DFT with SiO₂ ending in O, Si at 1.3 Å, O at 1.7 Å, O at 2.5 Å, which ranks 0.13 J/m² behind: valence offset −2.99 eV, conduction offset +3.44 eV, dipole +4.08 eV and work of separation 0.57 J/m², with a bare ionisation energy of 12.75 eV for SiO₂ and O–In nearest across (its joined cell's furthest atom, of O, moved 2.42 Å; less sure, for states deep in a bare slab's gap, a rearranged joined cell and a rearranged bare slab)"], "bonding": "shortest distance across 2.09 Å (O–In, the film's atom first); contacts within 1.17 times their covalent radii and 0.7 Å of both atoms' shortest: O–In 1.4 per nm² at 2.09 Å, Si–Se 1.4 per nm² at 2.41 Å", "structure": {"cell_A": [[0.0, 6.966, 0.0], [-10.055, -3.483, 0.0], [0.0, 0.0, 56.0]], "symbols": "Se In In Se Se In In Se Se In In Se Se In In Se Se In In Se Se In In Se Se In In Se Se In In Se Se In In Se Se In In Se Se In In Se Se In In Se Se In In Se Se In In Se Se In In Se O Si O O Si O O Si O O Si O O Si O O Si O O Si O O Si O O Si O O Si O O Si O O Si O O Si O O Si O O Si O O Si O O Si O O Si O O Si O O Si O O Si O O Si O O Si O O Si O O Si O O Si O O Si O O Si O O Si O O Si O O Si O O Si O O Si O", "substrate_atoms": 60, "positions_from_the_learned_potential_A": [[-6.03, 3.49, 6.96], [-8.04, 2.33, 8.24], [-8.04, 2.32, 11.03], [-4.02, 0.0, 12.3], [-8.04, 2.32, 15.41], [-6.03, 1.16, 16.68], [-6.03, 1.16, 19.46], [-8.04, 2.32, 20.73], [-6.03, 1.16, 23.84], [-8.06, -0.0, 25.05], [-10.05, -3.47, 28.32], [-6.2, 1.14, 29.17], [-2.01, 3.49, 6.96], [-4.02, 2.33, 8.24], [-4.02, 2.32, 11.03], [-0.0, 0.0, 12.3], [-4.02, 2.32, 15.41], [-2.01, 1.16, 16.68], [-2.01, 1.16, 19.46], [-4.02, 2.32, 20.73], [-2.01, 1.16, 23.84], [-4.04, -0.02, 25.05], [-6.0, 3.44, 27.93], [-2.32, 1.29, 28.78], [-4.02, 0.01, 6.96], [-6.03, -1.15, 8.24], [-6.03, -1.16, 11.03], [-2.01, 3.48, 12.3], [-6.03, -1.16, 15.41], [-4.02, 4.64, 16.68], [-4.02, 4.64, 19.46], [-6.03, -1.16, 20.73], [-4.02, 4.64, 23.84], [-6.01, 3.49, 25.1], [-8.09, -0.06, 27.78], [-3.89, 4.7, 29.23], [-8.04, 0.01, 6.96], [-10.05, -1.15, 8.24], [-0.0, 2.32, 11.03], [-6.03, 3.48, 12.3], [-0.0, 2.32, 15.41], [-8.04, -2.32, 16.68], [-8.04, -2.32, 19.46], [0.0, 2.32, 20.73], [-8.04, -2.32, 23.84], [-10.03, 3.47, 25.32], [-1.92, 3.6, 27.75], [-7.81, -2.24, 29.15], [-10.05, -3.48, 6.96], [-2.01, 5.81, 8.24], [-2.01, 5.81, 11.03], [-8.04, 0.0, 12.3], [-2.01, 5.81, 15.41], [-10.06, 1.16, 16.68], [0.0, 4.64, 19.46], [-2.01, 5.81, 20.73], [-0.0, 4.64, 23.84], [-2.01, 3.5, 25.03], [-4.26, 0.0, 27.8], [-10.02, 0.96, 29.18], [-8.91, -0.36, 49.04], [-6.75, 3.69, 48.3], [-4.85, -0.46, 48.15], [-6.77, -2.02, 47.3], [-5.83, -0.77, 46.9], [-6.73, 0.5, 46.5], [-4.97, -1.16, 45.58], [-7.07, 1.38, 45.19], [-9.17, -1.16, 44.78], [-7.39, 0.47, 43.9], [-8.29, -0.8, 43.48], [-7.37, -2.05, 43.06], [-9.16, -0.42, 42.18], [-7.04, 4.02, 41.76], [-4.93, -0.39, 41.34], [-6.7, -2.05, 40.47], [-5.8, -0.78, 40.04], [-6.72, 0.47, 39.62], [-4.93, -1.16, 38.74], [-7.05, 1.37, 38.32], [-9.16, -1.18, 37.9], [-7.39, 0.47, 37.02], [-8.29, -0.8, 36.6], [-7.31, -2.02, 36.23], [-9.21, -0.53, 35.32], [-7.04, 4.05, 34.93], [-4.96, -0.38, 34.5], [-6.76, -2.0, 33.62], [-5.82, -0.76, 33.2], [-6.7, 0.5, 32.68], [-4.9, -1.13, 31.92], [-6.6, 1.92, 31.91], [-0.12, 0.31, 30.39], [-5.56, 3.12, 49.04], [-3.4, 0.2, 48.3], [-1.5, 3.02, 48.15], [-3.42, 1.47, 47.3], [-2.48, 2.71, 46.9], [-3.37, 3.98, 46.5], [-1.61, 2.33, 45.58], [-3.72, 4.87, 45.19], [-5.82, 2.32, 44.78], [-4.04, 3.95, 43.9], [-4.94, 2.69, 43.48], [-4.01, 1.44, 43.06], [-5.81, 3.06, 42.18], [-3.69, 0.54, 41.76], [-1.58, 3.09, 41.34], [-3.35, 1.43, 40.47], [-2.45, 2.7, 40.04], [-3.37, 3.95, 39.62], [-1.58, 2.32, 38.74], [-3.7, 4.85, 38.32], [-5.81, 2.3, 37.9], [-4.04, 3.95, 37.02], [-4.94, 2.69, 36.6], [-4.03, 1.42, 36.23], [-5.79, 3.08, 35.28], [-3.71, 0.56, 34.91], [-1.59, 3.07, 34.37], [-3.49, 1.54, 33.64], [-2.46, 2.64, 33.07], [-3.09, 4.01, 32.47], [-1.68, 1.97, 31.84], [-3.47, 5.23, 31.54], [-5.36, 2.73, 31.56], [-2.21, -0.36, 49.04], [-0.05, 3.69, 48.3], [-8.2, 3.02, 48.15], [-0.07, 4.95, 47.3], [-9.18, 2.71, 46.9], [-0.02, 0.5, 46.5], [-8.32, 2.33, 45.58], [-0.36, 1.38, 45.19], [-2.47, 5.8, 44.78], [-0.69, 0.47, 43.9], [-1.59, 6.17, 43.48], [-0.66, 4.92, 43.06], [-2.46, -0.42, 42.18], [-0.34, 4.02, 41.76], [-8.28, 3.09, 41.34], [-10.05, 1.43, 40.47], [-9.15, 2.7, 40.04], [-0.02, 0.47, 39.62], [-8.28, 2.32, 38.74], [-0.35, 1.37, 38.32], [-2.46, 5.78, 37.9], [-0.69, 0.47, 37.02], [-1.59, 6.17, 36.6], [-0.69, 4.92, 36.09], [-2.47, -0.39, 35.29], [-0.33, 3.94, 34.84], [-8.3, 3.11, 34.58], [-9.82, 1.23, 33.55], [-9.13, 2.65, 33.27], [-0.25, 0.21, 32.98], [-8.08, 2.53, 32.02], [-1.09, 0.47, 31.61], [-2.34, -0.62, 31.54]], "relaxed_positions_A": [[-6.03, 3.49, 6.96], [-8.04, 2.33, 8.24], [-8.04, 2.32, 11.03], [-4.02, 0.0, 12.3], [-8.04, 2.32, 15.41], [-6.03, 1.16, 16.68], [-6.03, 1.16, 19.46], [-8.04, 2.32, 20.73], [-6.03, 1.16, 23.84], [-8.06, -0.0, 25.05], [-10.06, -3.48, 28.32], [-6.23, 1.16, 29.2], [-2.01, 3.49, 6.96], [-4.02, 2.33, 8.24], [-4.02, 2.32, 11.03], [0.0, 0.0, 12.3], [-4.02, 2.32, 15.41], [-2.01, 1.16, 16.68], [-2.01, 1.16, 19.46], [-4.02, 2.32, 20.73], [-2.01, 1.16, 23.84], [-4.04, -0.01, 25.05], [-6.0, 3.45, 27.93], [-2.34, 1.3, 28.81], [-4.02, 0.01, 6.96], [-6.03, -1.15, 8.24], [-6.03, -1.16, 11.03], [-2.01, 3.48, 12.3], [-6.03, -1.16, 15.41], [-4.02, 4.64, 16.68], [-4.02, 4.64, 19.46], [-6.03, -1.16, 20.73], [-4.02, 4.64, 23.84], [-6.02, 3.49, 25.1], [-8.1, -0.06, 27.79], [-3.88, 4.71, 29.23], [-8.04, 0.01, 6.96], [-10.05, -1.15, 8.24], [0.0, 2.32, 11.03], [-6.03, 3.48, 12.3], [0.0, 2.32, 15.41], [-8.04, -2.32, 16.68], [-8.04, -2.32, 19.46], [0.0, 2.32, 20.73], [-8.04, -2.32, 23.84], [-10.04, 3.47, 25.32], [-1.93, 3.59, 27.75], [-7.81, -2.24, 29.17], [-10.05, -3.48, 6.96], [-2.01, 5.81, 8.24], [-2.01, 5.81, 11.03], [-8.04, 0.0, 12.3], [-2.01, 5.81, 15.41], [-10.06, 1.16, 16.68], [0.0, 4.64, 19.46], [-2.01, 5.81, 20.73], [0.0, 4.64, 23.84], [-2.01, 3.5, 25.02], [-4.27, -0.0, 27.81], [-10.04, 0.95, 29.2], [-8.89, -0.36, 49.01], [-6.73, 3.68, 48.27], [-4.82, -0.47, 48.13], [-6.75, -2.02, 47.28], [-5.8, -0.77, 46.87], [-6.7, 0.5, 46.47], [-4.94, -1.16, 45.55], [-7.04, 1.38, 45.16], [-9.15, -1.16, 44.76], [-7.37, 0.47, 43.88], [-8.27, -0.8, 43.45], [-7.34, -2.05, 43.03], [-9.14, -0.42, 42.15], [-7.01, 4.02, 41.73], [-4.91, -0.4, 41.32], [-6.68, -2.05, 40.44], [-5.78, -0.79, 40.01], [-6.7, 0.46, 39.59], [-4.9, -1.16, 38.71], [-7.03, 1.36, 38.29], [-9.14, -1.19, 37.88], [-7.37, 0.47, 37.0], [-8.27, -0.8, 36.57], [-7.29, -2.03, 36.21], [-9.19, -0.53, 35.3], [-7.02, 4.04, 34.9], [-4.95, -0.38, 34.49], [-6.75, -2.0, 33.6], [-5.81, -0.76, 33.18], [-6.69, 0.51, 32.66], [-4.88, -1.12, 31.91], [-6.59, 1.91, 31.88], [-0.13, 0.3, 30.38], [-5.54, 3.12, 49.01], [-3.38, 0.2, 48.27], [-1.47, 3.02, 48.13], [-3.4, 1.46, 47.28], [-2.45, 2.71, 46.87], [-3.35, 3.98, 46.47], [-1.59, 2.32, 45.55], [-3.69, 4.86, 45.16], [-5.8, 2.32, 44.76], [-4.02, 3.95, 43.88], [-4.91, 2.68, 43.45], [-3.99, 1.43, 43.03], [-5.79, 3.06, 42.15], [-3.66, 0.53, 41.73], [-1.56, 3.09, 41.32], [-3.32, 1.43, 40.44], [-2.42, 2.7, 40.01], [-3.35, 3.95, 39.59], [-1.55, 2.32, 38.71], [-3.68, 4.85, 38.29], [-5.78, 2.3, 37.88], [-4.02, 3.95, 37.0], [-4.91, 2.68, 36.57], [-4.0, 1.42, 36.22], [-5.77, 3.07, 35.25], [-3.7, 0.56, 34.89], [-1.58, 3.06, 34.37], [-3.47, 1.53, 33.63], [-2.45, 2.65, 33.06], [-3.07, 4.02, 32.48], [-1.65, 1.98, 31.84], [-3.45, 5.24, 31.55], [-5.34, 2.76, 31.62], [-2.18, -0.36, 49.01], [-0.02, 3.68, 48.27], [-8.18, 3.02, 48.13], [-0.04, 4.95, 47.28], [-9.15, 2.71, 46.87], [0.0, 0.5, 46.47], [-8.29, 2.32, 45.55], [-0.34, 1.38, 45.16], [-2.44, 5.8, 44.76], [-0.66, 0.47, 43.88], [-1.56, 6.17, 43.45], [-0.64, 4.92, 43.03], [-2.44, -0.42, 42.15], [-0.31, 4.02, 41.73], [-8.26, 3.09, 41.32], [-10.03, 1.43, 40.44], [-9.13, 2.7, 40.01], [0.0, 0.46, 39.59], [-8.26, 2.32, 38.71], [-0.32, 1.36, 38.29], [-2.43, 5.78, 37.88], [-0.66, 0.47, 37.0], [-1.56, 6.17, 36.57], [-0.66, 4.92, 36.07], [-2.46, -0.4, 35.27], [-0.31, 3.94, 34.82], [-8.27, 3.08, 34.55], [-9.81, 1.23, 33.52], [-9.1, 2.64, 33.24], [-0.22, 0.22, 32.97], [-8.07, 2.52, 31.97], [-1.07, 0.48, 31.61], [-2.32, -0.6, 31.56]], "largest_force_eV_per_A": 0.052}, "notes_on_the_results": {"warnings": ["Alone, the slab of SiO₂ has states deep in its gap, as a face that isn't fully reconstructed does. Its bare levels, the dipole and the work may therefore be far from a real surface's, and so may the line-up where the crystals hardly bond.", "The joined cell has rearranged, moving an atom of O in SiO₂ by 2.3 Å, and another search could end elsewhere.", "Alone, the slab of SiO₂ has rearranged, moving an atom of O by 2.4 Å, much as in the joined cell. Its bare levels are that slab's, and the work is measured against it."]}, "run_times": ["structure search with the learned potential PET-MAD and D3 (159 atoms): 655 s on 16 vCPUs (AMD EPYC).", "r²SCAN+rVV10 potentials and edges of a bulk crystal in our DFT code, 2 runs (4 to 12 atoms): 4 to 8 s each on 16 vCPUs (AMD EPYC, Intel Xeon).", "HSE06 band edges of a bulk crystal in our DFT code, 2 runs (4 to 12 atoms): 8 to 13 s each on 16 vCPUs (AMD EPYC).", "r²SCAN+rVV10 relaxation of a slab in our DFT code, 5 runs (60 to 159 atoms): 73 to 606 s each on 16 vCPUs (AMD EPYC).", "r²SCAN+rVV10 single point of a slab in our DFT code, 5 runs (60 to 159 atoms): 42 to 227 s each on 16 vCPUs (AMD EPYC, Intel Xeon)."]}